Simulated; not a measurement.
{"property": "local vibrational modes of a defect", "host": "4H-SiC", "formula": "SiC", "defect": "F on a site of C paired with Ti on a site of Si", "symbol": "F_C–Ti_Si", "charge": "0", "space_group_of_the_host": "P6_3mc", "series": ["Local modes of F on a site of C paired with another defect, in 4H-SiC", "Local modes of F_C–Ti_Si in 4H-SiC, by charge", "Local modes of F_C–Ti_Si(0) across hosts"], "method": "Every value is calculated by DFT, and not measured, in the plane-wave PAW program VASP 6.6.1, and is in the meta-GGA r²SCAN unless it's under another method's name. The cell has 96 sites, on the lattice of r²SCAN in our DFT code, with one mean-value k-point, a cutoff of 500 eV and the PAW files C_GW_new, F_GW_new, Si and Ti_sv_GW. Each run began with a rough one in PBEsol. The form and spin that it starts from were the lowest at this charge in HSE06, in a search of many sites, shapes and spins in our DFT code, on an earlier build, in which this charge is stable for some Fermi levels. That leaves out states whose carrier spreads into the host's bands. Such a search misses a lower form in about 4% of cases. r²SCAN relaxed that start, and moved the light atom (F#1) by ±0.02 Å along three axes. The other force constants began as the perfect supercell's in r²SCAN, with guessed springs for new bonds. Those that a local mode needs were then calculated, by further moves along it, until at least 95% of it lay along calculated moves. That analysis is by our own code. To compare methods, the screened hybrid HSE06 and the GGAs PBEsol and RPBE were each set to relax the defect in that cell, and to move one light atom there along its stiffest axis. All keep that one lattice. Each method's own would change its values. There is no dispersion term, spin–orbit coupling, temperature or zero-point expansion of the lattice.", "lab_check": "For modes of heavier atoms, r²SCAN passed a check against 45 measured lines in semiconductors, with none in an oxide. It found no mode for one. Its harmonic values of the rest were 2.0% off on average and 9% at worst, and its changes between defects in one host were 8% off, with the right sign in 269 of the 270 that were over 3%. HSE06 was about 2% off, and PBEsol and RPBE 3 to 4% too low. Over both H and heavier atoms, 45 isotope shifts were 4.6% off. Most of the measured lines were read in abstracts, reviews and tables, and no mode in a gap of the host's bands was among them.", "known_error": "In 95 defects in oxides, nitrides and other crystals with wide gaps, a cell of about twice this size changed local modes by 0.5% on average and 2.6% at most, but for one that relaxed otherwise. A 2×2×2 k-mesh changed those of about 120 defects by 0.2% on average and 3% at most. Harder PAW files at 950 eV changed 115 defects' modes by 0.5% on average and 7% at most. Moving every atom changed three defects' by at most 0.2%. A mode near a band's edge can count as local in one cell and not in another, and one can be missed if it's weakly localised, above all in a gap, or if it lies mostly on a displaced neighbour. Under 1,000 cm⁻¹ HSE06's values, which come from its forces, are now and then rough. ", "definitions": "A local mode here lies outside the perfect crystal's phonon bands (over 1% above their top, or in a gap and 2.5% clear of them), and has at least 30% of its kinetic energy on the light atoms and their neighbours. The defect's other atoms may have modes of their own, which are given apart, and only where they were calculated and lie over 2% above the bands. The point group is that of the atoms within about 3 Å of the defect, to 0.05 Å. Modes that it makes degenerate are given as one, at their mean, since the cell's shape and its k-points can split them, and can lower the point group too. Wavenumbers are harmonic unless they're called anharmonic, and are for each element's commonest isotope. Whether a mode shows in infrared absorption or Raman scattering isn't calculated. A light atom's force constants and own wavenumbers are with every other atom held, along its three principal axes, and aren't lines of a spectrum. Its quartiles are those of the wavenumbers among which its kinetic energy along that axis is shared once all atoms move. Inside the host's bands these are rough, since they rest mostly on the perfect crystal's force constants, and are no sharp lines. A small v is a vacancy.", "structure_in_r²SCAN": {"shape": "One F lies 0.84 Å from a 4-fold site of C, with 1 Si at 1.61 Å and 1 Ti at 2.02 Å. One Ti lies on a 4-fold site of Si, with 3 C at 1.98 to 2.08 Å and 1 F at 2.02 Å. Those two atoms are 2.02 Å apart.", "point_group": "C1, but within 0.15 Å of Cs", "atoms_Å": {"F#1": "0.000 0.000 0.000", "Si#2": "0.145 -0.123 -1.603", "Ti#3": "-1.186 0.629 1.504"}, "largest_force_left_eV/Å": 0.009}, "electrons_in_r²SCAN": {"net_spin_μB": 1, "moments_in_the_atoms'_spheres_μB": {"Ti#3": 0.37}, "least_gap_within_one_spin_at_the_k_point_eV": 0.93, "energies_of_other_net_spins_above_it_unrelaxed_eV": {"3 μB": 1.54}}, "top_of_the_host's_phonon_bands_in_r²SCAN": "956 cm⁻¹, from the force constants of a perfect cell of 160 sites. Those lack the long-range field of the longest longitudinal optical waves, which may lie higher, or in a gap. Without that field a gap among the optical bands can also close, and a mode in it then isn't listed.", "local_modes": "In r²SCAN none was found about F#1, whose motion is shared among the host's own modes, or only weakly localised.", "light_atoms_in_r²SCAN": [{"atom": "F#1", "neighbours_Å": {"Si#2": 1.614, "Ti#3": 2.017}, "angle_between_them_°": 145, "principal_axes": [{"axis": "-0.13 0.07 0.99", "force_constant_eV/Å²": 38.0, "own_wavenumber_cm⁻¹": 737, "quartiles_cm⁻¹": [480, 830, 860]}, {"axis": "0.85 -0.50 0.15", "force_constant_eV/Å²": 3.54, "own_wavenumber_cm⁻¹": 225, "quartiles_cm⁻¹": [160, 160, 240]}, {"axis": "-0.51 -0.86 0.00", "force_constant_eV/Å²": 2.01, "own_wavenumber_cm⁻¹": 169, "quartiles_cm⁻¹": [70, 70, 70]}]}], "own_wavenumber_of_F#1_along_its_stiffest_axis": {"by_method_cm⁻¹": {"r²SCAN": 737, "HSE06": 730, "PBEsol": 676, "RPBE": 683}, "methods'_range_as_%_of_their_mean": 8.7}, "bonds_by_method_Å": {"F#1–Si#2": {"r²SCAN": 1.614, "HSE06": 1.615, "PBEsol": 1.642, "RPBE": 1.641}}, "host_crystal": {"primitive_cell_Å": ["3.0779 0.0000 0.0000", "-1.5390 2.6655 0.0000", "0.0000 0.0000 10.0772"], "supercell_matrices": {"96 sites": [[4, 2, 0], [-2, 2, 0], [1, 2, 1]]}}, "run_times": ["r²SCAN relaxation, force constants and local modes, in VASP, in the small cell (96 atoms): 1,799 s on 16 vCPUs (Intel Xeon).", "HSE06 relaxation and displacements, in VASP, in the small cell (96 atoms): 4,177 s on 32 vCPUs (AMD EPYC).", "PBEsol relaxation and displacements, in VASP, in the small cell (96 atoms): 1,440 s on 16 vCPUs (AMD EPYC).", "RPBE relaxation and displacements, in VASP, in the small cell (96 atoms): 1,076 s on 16 vCPUs (AMD EPYC).", "r²SCAN single point at another spin, in VASP, in the small cell (96 atoms): 227 s on 16 vCPUs (Intel Xeon)."]}